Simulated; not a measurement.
{"subject": "Diffusion of N along the Σ19 (116)[1-10] symmetric tilt boundary of Mo (bcc)", "series": ["Solutes and the host's own atoms diffusing along the Σ19 (116)[1-10] symmetric tilt boundary of Mo (bcc), in which the moving element changes", "Diffusion of N along grain boundaries of Mo (bcc), in which the boundary changes", "Diffusion of N along the Σ19 (116)[1-10] symmetric tilt boundary of metals, in which the host changes"], "method": "Plane-wave PAW r²SCAN, at a cutoff of 510 eV, with no spin–orbit coupling, zero-point energy, tunnelling or entropy. The periodic cell has 108 sites and one defect, 8.2 Å from its images. Its size is fixed, as are the atoms at its second boundary, 14.1 Å away. The perfect crystal's cell has 128 sites, and meshes that are about as dense. A learned potential proposed the defect's forms and the hops between them, some of several atoms at once, within about 4.5 Å of the boundary. An optimiser of ours then relaxed on r²SCAN's forces the forms that might be lowest, and the forms and saddles of the lowest routes, aiming at 0.03 eV/Å, on 6 k-points and with a Gaussian smearing of 0.25 eV. Those runs had no spin. Hops in which atoms pass from site to site in a ring round the cell were left out. Each relaxed hop was traced from end to end, in steps that move no atom by more than about 1 Å, so a short one may have no points but its ends and its top. No frequencies were calculated. Each energy is a single point on 32 k-points, with a search for lower electronic states, extrapolated from a smearing of 0.15 eV. There the program solves a few k-points and interpolates to the rest, and the search's trials take a coarser mesh. The other methods are such single points on r²SCAN's deciding structures, on 32 k-points, scaled to their own volume of Mo: PBEsol (480 eV, lengths × 0.9932) and RPBE (480 eV, lengths × 1.008). Lengths, charges and moments are r²SCAN's. A route is a chain of hops that carries N on without end, at least partly along the named direction, and its migration barrier is its highest point over that defect's lowest form. Each activation energy counts from the lowest state in its own cell, so where the boundary binds the mover it can have a higher one than the crystal and still carry more. An activation energy adds the cost of forming that defect from the lowest state of N in the same cell, with the host's atoms taken from or given to the perfect crystal. N was made to travel only as an interstitial.", "known_errors": "In random cases without a gap, a second search, twice as hard and on another potential, changed the easiest direction's value by 0.03 eV on average (2% of the mean value), and by over 0.1 eV in 4 of 32, and the other direction's by 0.02 eV on average (1% of the mean value), and by over 0.1 eV in 3 of 32. In tests, mostly of metals' grain boundaries, a new search in a cell of about twice the area changed the easiest direction's value by 0.15 eV on average (8% of the mean value), and by over 0.1 eV in 7 of 12, and the other direction's by 0.13 eV on average (6% of the mean value), and by over 0.1 eV in 3 of 11. One ordered boundary or interface at 0 K isn't a real one, which is more disordered and has many routes.", "lab_check": "This sort missed its lab check, of activation energies in metals. Differences between guests in one metal were off by 0.41 eV, or 148% of their measured size. Differences between metals' self-diffusion were off by 0.50 eV, or 54% of their measured size. Most guests' measurements are of the triple product, which includes segregation, and were compared with the route's top over the guest in the perfect crystal. The median of three of our higher-energy boundaries stood for a polycrystal. Each was taken in its easiest direction, though a real polycrystal needs the harder ones too.", "clean_boundary": {"method": "r²SCAN", "crystal": "bcc", "sigma": 19, "disorientation_deg": 26.53, "energy_J_m2": 2.155, "excess_volume_A": 0.3, "work_of_separation_J_m2": 4.65, "roomiest_hole_radius_A": 2.23, "roomiest_hole_radius_in_the_bulk_A": 1.76, "repeat_in_coincidence_cells": 1, "found_by": "A search of 2,052 trials on interatomic potentials, ranked by the learned PET-MAD, varied the grains' slide, the boundary's number of atoms and its repeat, at the crystal's composition. r²SCAN relaxed the lowest candidates, and this is the lowest of those that ended soundly, or the simplest that ties with it. Another form lies within 3% of its energy."}, "in_the_perfect_crystal": [{"defect": "N on a site", "searched": {"PET-MAD": {"starts": 5, "forms": 1}, "r²SCAN": {"forms": 1}}, "forms": [{"form": "A", "N": {"neighbours_A": {"Mo": [2.03, 2.12, 2.12, 2.12, 2.12]}, "next_atom_beyond_those_A": 3.45, "Voronoi_volume_A3": 12.8, "from_the_nearest_Mo_site_A": 1.37, "Bader_charge_e": -1.41}, "over_the_lowest_form_eV": {"r²SCAN": 0.0}}], "lowest_form_over_the_lowest_state_of_N_here_eV": {"r²SCAN": 1.05, "PBEsol": 0.96, "RPBE": 0.87}}, {"defect": "N as an interstitial", "searched": {"PET-MAD": {"starts": 18, "forms": 1, "paths": 10}, "r²SCAN": {"forms": 1, "paths": 1}}, "forms": [{"form": "A", "N": {"neighbours_A": {"Mo": [1.93, 1.93, 2.19, 2.19, 2.19, 2.19]}, "next_atom_beyond_those_A": 3.54, "Voronoi_volume_A3": 9.2, "Bader_charge_e": -1.54}, "over_the_lowest_form_eV": {"r²SCAN": 0.0}}], "lowest_form_over_the_lowest_state_of_N_here_eV": {"r²SCAN": 0.0, "PBEsol": 0.0, "RPBE": 0.0}, "main_hops": [{"hop": 1, "between_forms": ["A", "A"], "atoms_that_move_A": [["N", 1.57]], "N_at_the_top": {"neighbours_A": {"Mo": [1.95, 1.95, 1.95, 1.95]}, "next_atom_beyond_those_A": 2.87, "Voronoi_volume_A3": 10.0, "Bader_charge_e": -1.44}, "top_over_its_two_ends_eV": {"r²SCAN": [0.79, 0.79]}, "top_over_the_lowest_form_eV": {"r²SCAN": 0.79}}], "lowest_route_in_any_direction": {"hops_in_a_repeat": 2, "repeat_A": 3.15, "highest_hop": 1, "migration_barrier_eV": {"r²SCAN": 0.79, "PBEsol": 0.79, "RPBE": 0.68}}}], "at_the_boundary": [{"defect": "N on a site", "searched": {"PET-MAD": {"starts": 33, "forms": 16}, "r²SCAN": {"forms": 2}}, "forms": [{"form": "A", "N": {"height_A": 2.27, "neighbours_A": {"Mo": [2.08, 2.12, 2.13, 2.18, 2.2, 2.2]}, "next_atom_beyond_those_A": 3.37, "Voronoi_volume_A3": 10.1, "from_the_nearest_Mo_site_A": 1.26, "Bader_charge_e": -1.55}, "host_atoms_well_off_their_sites": 1, "over_the_lowest_form_eV": {"r²SCAN": 0.0}}], "lowest_form_over_the_lowest_state_of_N_here_eV": {"r²SCAN": 0.89, "PBEsol": 0.9, "RPBE": 0.82}}, {"defect": "N as an interstitial", "searched": {"PET-MAD": {"starts": 124, "forms": 78, "paths": 835}, "r²SCAN": {"forms": 23, "paths": 21, "further_tops_looked_at": 21}}, "forms": [{"form": "A", "N": {"height_A": 2.3, "neighbours_A": {"Mo": [2.11, 2.12, 2.13, 2.18, 2.18, 2.22]}, "next_atom_beyond_those_A": 3.37, "Voronoi_volume_A3": 10.3, "Bader_charge_e": -1.53}, "host_atoms_well_off_their_sites": 1, "over_the_lowest_form_eV": {"r²SCAN": 0.0}}, {"form": "B", "N": {"height_A": 1.22, "neighbours_A": {"Mo": [2.13, 2.13, 2.13, 2.14, 2.14, 2.28]}, "next_atom_beyond_those_A": 3.27, "Voronoi_volume_A3": 10.4, "Bader_charge_e": -1.51}, "over_the_lowest_form_eV": {"r²SCAN": 0.07}}, {"form": "C", "N": {"height_A": 0.55, "neighbours_A": {"Mo": [2.03, 2.06, 2.07, 2.11, 2.11]}, "next_atom_beyond_those_A": 3.05, "Voronoi_volume_A3": 11.6, "Bader_charge_e": -1.44}, "over_the_lowest_form_eV": {"r²SCAN": 0.15}}, {"form": "D", "N": {"height_A": 1.06, "neighbours_A": {"Mo": [2.08, 2.09, 2.13, 2.18, 2.2, 2.43]}, "next_atom_beyond_those_A": 2.79, "Voronoi_volume_A3": 10.2, "Bader_charge_e": -1.5}, "host_atoms_well_off_their_sites": 2, "over_the_lowest_form_eV": {"r²SCAN": 0.17}}, {"form": "E", "N": {"height_A": 0.06, "neighbours_A": {"Mo": [2.02, 2.03, 2.09, 2.14, 2.15]}, "next_atom_beyond_those_A": 2.99, "Voronoi_volume_A3": 11.6, "Bader_charge_e": -1.44}, "over_the_lowest_form_eV": {"r²SCAN": 0.29}}, {"form": "F", "N": {"height_A": 1.35, "neighbours_A": {"Mo": [1.93, 1.94, 2.0, 2.02]}, "next_atom_beyond_those_A": 3.18, "Voronoi_volume_A3": 12.2, "Bader_charge_e": -1.4}, "host_atoms_well_off_their_sites": 1, "over_the_lowest_form_eV": {"r²SCAN": 0.59}}, {"form": "G", "N": {"height_A": 2.14, "neighbours_A": {"Mo": [2.04, 2.04, 2.04, 2.06, 2.18, 2.38]}, "next_atom_beyond_those_A": 3.35, "Voronoi_volume_A3": 9.8, "Bader_charge_e": -1.51}, "host_atoms_well_off_their_sites": 2, "over_the_lowest_form_eV": {"r²SCAN": 0.95}}, {"form": "H", "N": {"height_A": 3.16, "neighbours_A": {"Mo": [1.93, 1.97, 2.07, 2.09, 2.1]}, "next_atom_beyond_those_A": 3.3, "Voronoi_volume_A3": 10.8, "Bader_charge_e": -1.47}, "host_atoms_well_off_their_sites": 2, "over_the_lowest_form_eV": {"r²SCAN": 1.04}}, {"form": "I", "N": {"height_A": 2.12, "neighbours_A": {"Mo": [1.97, 1.98, 2.1, 2.18, 2.19, 2.3]}, "next_atom_beyond_those_A": 3.37, "Voronoi_volume_A3": 9.5, "Bader_charge_e": -1.54}, "host_atoms_well_off_their_sites": 1, "over_the_lowest_form_eV": {"r²SCAN": 1.16}}, {"form": "J", "N": {"height_A": 3.0, "neighbours_A": {"Mo": [2.05, 2.08, 2.12, 2.12, 2.13, 2.32]}, "next_atom_beyond_those_A": 3.38, "Voronoi_volume_A3": 10.5, "Bader_charge_e": -1.5}, "host_atoms_well_off_their_sites": 3, "over_the_lowest_form_eV": {"r²SCAN": 1.24}}, {"form": "K", "N": {"height_A": 3.1, "neighbours_A": {"Mo": [1.91, 1.95, 1.96, 2.19, 2.19]}, "next_atom_beyond_those_A": 2.77, "Voronoi_volume_A3": 10.0, "Bader_charge_e": -1.51}, "host_atoms_well_off_their_sites": 2, "over_the_lowest_form_eV": {"r²SCAN": 2.38}}], "lowest_form_over_the_lowest_state_of_N_here_eV": {"r²SCAN": 0.0, "PBEsol": 0.0, "RPBE": 0.0}, "main_hops": [{"hop": 1, "between_forms": ["C", "E"], "atoms_that_move_A": [["N", 0.77]], "N_at_the_top": {"height_A": 0.17, "neighbours_A": {"Mo": [2.02, 2.04, 2.06, 2.08, 2.44, 2.59]}, "next_atom_beyond_those_A": 3.41, "Voronoi_volume_A3": 11.6, "Bader_charge_e": -1.45}, "top_over_its_two_ends_eV": {"r²SCAN": [0.2, 0.07]}, "top_over_the_lowest_form_eV": {"r²SCAN": 0.35}}, {"hop": 2, "between_forms": ["C", "E"], "atoms_that_move_A": [["N", 2.31]], "N_at_the_top": {"height_A": 0.44, "neighbours_A": {"Mo": [2.07, 2.15, 2.15, 2.24, 2.43, 2.63]}, "next_atom_beyond_those_A": 2.78, "Voronoi_volume_A3": 11.5, "Bader_charge_e": -1.41}, "top_over_its_two_ends_eV": {"r²SCAN": [0.55, 0.42]}, "top_over_the_lowest_form_eV": {"r²SCAN": 0.71}}, {"hop": 3, "between_forms": ["D", "C"], "atoms_that_move_A": [["N", 1.46], ["Mo", 0.86]], "N_at_the_top": {"height_A": 0.9, "neighbours_A": {"Mo": [2.06, 2.09, 2.11]}, "next_atom_beyond_those_A": 2.35, "Voronoi_volume_A3": 11.5, "Bader_charge_e": -1.4}, "top_over_its_two_ends_eV": {"r²SCAN": [0.62, 0.64]}, "top_over_the_lowest_form_eV": {"r²SCAN": 0.79}}, {"hop": 4, "between_forms": ["F", "I"], "atoms_that_move_A": [["N", 2.04]], "N_at_the_top": {"height_A": 2.19, "neighbours_A": {"Mo": [1.9, 1.92, 2.01, 2.07]}, "next_atom_beyond_those_A": 2.83, "Voronoi_volume_A3": 11.2, "Bader_charge_e": -1.45}, "top_over_its_two_ends_eV": {"r²SCAN": [1.39, 0.82]}, "top_over_the_lowest_form_eV": {"r²SCAN": 1.98}}, {"hop": 5, "between_forms": ["J", "G"], "atoms_that_move_A": [["N", 2.13], ["Mo", 1.14]], "N_at_the_top": {"height_A": 2.46, "neighbours_A": {"Mo": [1.97, 2.02, 2.04]}, "next_atom_beyond_those_A": 2.48, "Voronoi_volume_A3": 11.7, "Bader_charge_e": -1.35}, "top_over_its_two_ends_eV": {"r²SCAN": [0.94, 1.23]}, "top_over_the_lowest_form_eV": {"r²SCAN": 2.18}}, {"hop": 6, "between_forms": ["J", "K"], "atoms_that_move_A": [["Mo", 1.67]], "Mo_at_the_top": {"height_A": 1.45, "neighbours_A": {"N": [1.91]}, "next_atom_beyond_those_A": 2.47, "Voronoi_volume_A3": 14.7, "Bader_charge_e": 0.24}, "top_over_its_two_ends_eV": {"r²SCAN": [1.25, 0.11]}, "top_over_the_lowest_form_eV": {"r²SCAN": 2.49}}, {"hop": 7, "between_forms": ["H", "K"], "atoms_that_move_A": [["N", 1.15]], "N_at_the_top": {"height_A": 3.07, "neighbours_A": {"Mo": [1.91, 1.91, 1.96, 2.16]}, "next_atom_beyond_those_A": 2.49, "Voronoi_volume_A3": 10.9, "Bader_charge_e": -1.46}, "top_over_its_two_ends_eV": {"r²SCAN": [1.45, 0.12]}, "top_over_the_lowest_form_eV": {"r²SCAN": 2.5}}], "lowest_route_along_[1-10]": {"hops_in_a_repeat": 5, "repeat_A": {"[1-10]": 4.46, "[33-1]": 0.0}, "highest_hop": 3, "migration_barrier_eV": {"r²SCAN": 0.79, "PBEsol": 0.83, "RPBE": 0.75}}, "lowest_route_along_[33-1]": {"hops_in_a_repeat": 9, "repeat_A": {"[1-10]": 4.46, "[33-1]": 6.87}, "highest_hop": 7, "migration_barrier_eV": {"r²SCAN": 2.5, "PBEsol": 2.65, "RPBE": 2.28}}}], "result": {"in the perfect crystal": {"carried_in_r²SCAN_by": "N as an interstitial", "activation_energy_eV": {"r²SCAN": 0.79, "PBEsol": 0.79, "RPBE": 0.68}}, "along [1-10]": {"carried_in_r²SCAN_by": "N as an interstitial", "activation_energy_eV": {"r²SCAN": 0.79, "PBEsol": 0.83, "RPBE": 0.75}}, "along [33-1]": {"carried_in_r²SCAN_by": "N as an interstitial", "activation_energy_eV": {"r²SCAN": 2.5, "PBEsol": 2.65, "RPBE": 2.28}}, "segregation_energy_eV_negative_if_bound": {"r²SCAN": -2.07, "PBEsol": -2.11, "RPBE": -1.88}, "easiest_top_over_the_lowest_state_in_the_perfect_crystal_eV": {"r²SCAN": -1.29, "PBEsol": -1.28, "RPBE": -1.13}, "easiest_direction_less_the_perfect_crystal_eV": {"r²SCAN": 0.0, "PBEsol": 0.03, "RPBE": 0.06}, "agreement": "In RPBE the activation energy is higher along the boundary. In r²SCAN and PBEsol the difference is within 0.05 eV of zero. They span 0.06 eV, or 100% of the largest.", "with_the_segregation_energy_counted": {"about": "That difference plus the segregation energy is the change in the activation energy of the flux of N, while it's dilute and in equilibrium with the perfect crystal. A strongly bound one soon fills its sites, and then gains less.", "easiest_direction_less_the_perfect_crystal_eV": {"r²SCAN": -2.08, "PBEsol": -2.08, "RPBE": -1.82}, "agreement": "The methods agree on the sign. In r²SCAN, PBEsol and RPBE that flux has a lower activation energy along the boundary. They span 0.26 eV, or 12% of the largest."}, "log10_rates": {"about": "The common logarithm of (kT/h) exp(−E/kT), per second, with that activation energy as E. The prefactor is assumed, and entropies and correlation are left out, so it may be off by a few powers of ten.", "at_100_C": {"easiest direction": {"r²SCAN": 2.2, "PBEsol": 1.7, "RPBE": 2.8, "spread": 1.1}, "perfect crystal": {"r²SCAN": 2.2, "PBEsol": 2.2, "RPBE": 3.7, "spread": 1.5}}, "at_400_C": {"easiest direction": {"r²SCAN": 7.2, "PBEsol": 6.9, "RPBE": 7.5, "spread": 0.6}, "perfect crystal": {"r²SCAN": 7.2, "PBEsol": 7.2, "RPBE": 8.1, "spread": 0.9}}}}, "structures": {"of": "N as an interstitial, at the boundary, relaxed in r²SCAN", "cell_A": [[4.4559, 6.867, 0.0], [-4.4559, 6.867, 0.0], [0.0, 0.0, 28.1964]], "boundary_at_z_A": 14.1, "symbols": "Mo Mo Mo Mo Mo Mo Mo Mo Mo Mo Mo Mo Mo Mo Mo Mo Mo Mo Mo Mo Mo Mo Mo Mo Mo Mo Mo Mo Mo Mo Mo Mo Mo Mo Mo Mo Mo Mo Mo Mo Mo Mo Mo Mo Mo Mo Mo Mo Mo Mo Mo Mo Mo Mo Mo Mo Mo Mo Mo Mo Mo Mo Mo Mo Mo Mo Mo Mo Mo Mo Mo Mo Mo Mo Mo Mo Mo Mo Mo Mo Mo Mo Mo Mo Mo Mo Mo Mo Mo Mo Mo Mo Mo Mo Mo Mo Mo Mo Mo Mo Mo Mo Mo Mo Mo Mo Mo Mo N", "lowest_form_A": [[1.11, 2.81, 0.49], [3.34, 4.98, 0.5], [1.11, 0.24, 1.03], [3.34, 2.45, 1.87], [3.34, 0.03, 26.59], [1.11, 4.84, 27.13], [3.34, 2.54, 27.31], [1.11, 9.68, 0.49], [3.34, 11.85, 0.5], [1.11, 7.11, 1.03], [3.34, 9.32, 1.87], [3.34, 6.89, 26.59], [1.11, 11.71, 27.13], [3.34, 9.41, 27.31], [1.12, 4.7, 2.2], [3.34, 6.81, 2.64], [1.11, 2.09, 3.32], [3.34, 4.3, 3.73], [1.11, 6.46, 4.22], [3.34, 1.75, 4.8], [1.11, 3.93, 5.28], [3.34, 6.11, 5.76], [1.12, 1.39, 6.31], [3.34, 3.57, 6.81], [1.11, 5.74, 7.31], [3.34, 1.03, 7.85], [1.11, 3.21, 8.34], [3.34, 5.38, 8.84], [1.12, 0.68, 9.38], [3.34, 2.85, 9.88], [1.11, 5.04, 10.34], [3.34, 0.32, 10.95], [1.11, 2.47, 11.41], [3.34, 4.72, 11.84], [1.11, 6.86, 12.5], [3.34, 2.08, 12.96], [1.09, 4.37, 13.24], [3.34, 4.02, 14.58], [1.1, 1.86, 14.57], [3.34, 6.58, 15.09], [1.15, 4.32, 15.98], [3.34, 2.08, 16.27], [1.18, 0.0, 16.68], [3.34, 4.77, 17.4], [1.12, 2.54, 17.85], [3.34, 0.42, 18.48], [1.12, 5.12, 18.91], [3.34, 2.93, 19.38], [1.1, 0.75, 19.88], [3.34, 5.47, 20.41], [1.11, 3.3, 20.92], [3.34, 1.13, 21.44], [1.11, 5.84, 21.96], [3.34, 3.67, 22.45], [1.11, 1.49, 22.94], [3.34, 6.2, 23.48], [1.12, 4.03, 24.0], [3.34, 1.83, 24.44], [1.11, 6.56, 25.05], [3.34, 4.42, 25.52], [1.11, 2.18, 25.93], [1.11, 11.57, 2.2], [3.34, 13.68, 2.64], [1.11, 8.95, 3.32], [3.34, 11.17, 3.73], [1.11, 13.32, 4.22], [3.34, 8.62, 4.8], [1.12, 10.8, 5.28], [3.34, 12.97, 5.76], [1.11, 8.26, 6.31], [3.34, 10.44, 6.81], [1.11, 12.61, 7.31], [3.34, 7.9, 7.84], [1.11, 10.07, 8.34], [3.34, 12.25, 8.84], [1.11, 7.55, 9.38], [3.34, 9.71, 9.88], [1.12, 11.91, 10.34], [3.34, 7.2, 10.91], [1.12, 9.34, 11.41], [3.34, 11.56, 11.83], [1.12, 13.73, 12.5], [3.34, 8.88, 13.0], [1.14, 11.24, 13.24], [3.34, 10.83, 14.63], [1.13, 8.73, 14.57], [3.34, 13.43, 14.31], [1.08, 11.18, 15.98], [3.34, 8.94, 16.31], [1.04, 6.87, 16.68], [3.34, 11.68, 17.34], [1.11, 9.4, 17.85], [3.34, 7.26, 18.31], [1.11, 11.98, 18.91], [3.34, 9.79, 19.37], [1.12, 7.62, 19.88], [3.34, 12.32, 20.41], [1.12, 10.16, 20.92], [3.34, 7.99, 21.4], [1.11, 12.71, 21.96], [3.34, 10.53, 22.45], [1.12, 8.36, 22.94], [3.34, 13.06, 23.48], [1.11, 10.9, 24.0], [3.34, 8.7, 24.43], [1.11, 13.42, 25.05], [3.34, 11.29, 25.52], [1.12, 9.05, 25.93], [3.34, -0.04, 16.4]], "top_of_the_easiest_route_A": [[1.11, 2.81, 0.49], [3.34, 4.98, 0.5], [1.11, 0.24, 1.03], [3.34, 2.45, 1.87], [3.34, 0.03, 26.59], [1.11, 4.84, 27.13], [3.34, 2.54, 27.31], [1.11, 9.68, 0.49], [3.34, 11.85, 0.5], [1.11, 7.11, 1.03], [3.34, 9.32, 1.87], [3.34, 6.89, 26.59], [1.11, 11.71, 27.13], [3.34, 9.41, 27.31], [1.11, 4.69, 2.2], [3.34, 6.8, 2.63], [1.11, 2.06, 3.31], [3.34, 4.27, 3.73], [1.11, 6.42, 4.22], [3.34, 1.7, 4.8], [1.11, 3.89, 5.28], [3.34, 6.05, 5.75], [1.12, 1.33, 6.31], [3.34, 3.51, 6.8], [1.12, 5.68, 7.3], [3.34, 0.96, 7.86], [1.12, 3.12, 8.34], [3.34, 5.31, 8.81], [1.12, 0.58, 9.38], [3.34, 2.75, 9.88], [1.12, 4.95, 10.3], [3.34, 0.24, 10.95], [1.11, 2.34, 11.42], [3.33, 4.61, 11.78], [1.07, 6.78, 12.58], [3.33, 2.04, 13.05], [1.12, 4.18, 13.18], [3.32, 4.18, 14.57], [1.11, 1.96, 14.65], [3.34, 6.71, 15.18], [1.11, 4.52, 15.95], [3.34, 2.3, 16.3], [1.11, 0.16, 16.76], [3.34, 4.89, 17.41], [1.11, 2.67, 17.83], [3.34, 0.51, 18.34], [1.11, 5.21, 18.9], [3.34, 3.02, 19.38], [1.11, 0.84, 19.87], [3.34, 5.55, 20.41], [1.11, 3.37, 20.92], [3.34, 1.19, 21.41], [1.11, 5.9, 21.96], [3.34, 3.72, 22.45], [1.11, 1.55, 22.94], [3.34, 6.24, 23.48], [1.11, 4.07, 24.0], [3.34, 1.87, 24.43], [1.11, 6.58, 25.05], [3.34, 4.44, 25.52], [1.11, 2.2, 25.93], [1.11, 11.56, 2.2], [3.34, 13.66, 2.64], [1.11, 8.93, 3.32], [3.34, 11.14, 3.73], [1.11, 13.29, 4.22], [3.34, 8.57, 4.8], [1.12, 10.75, 5.28], [3.34, 12.92, 5.76], [1.11, 8.2, 6.31], [3.34, 10.38, 6.8], [1.11, 12.54, 7.3], [3.34, 7.83, 7.85], [1.11, 9.99, 8.34], [3.34, 12.16, 8.84], [1.12, 7.46, 9.38], [3.34, 9.58, 9.86], [1.11, 11.82, 10.31], [3.37, 7.09, 10.94], [1.12, 9.2, 11.4], [3.33, 11.42, 11.78], [1.17, 13.62, 12.55], [3.34, 8.82, 13.05], [1.06, 11.04, 13.17], [3.33, 11.02, 14.54], [1.12, 8.85, 14.66], [3.37, 13.58, 15.14], [1.12, 11.41, 15.93], [3.34, 9.13, 16.29], [1.12, 7.03, 16.76], [3.34, 11.75, 17.4], [1.11, 9.54, 17.83], [3.34, 7.37, 18.34], [1.12, 12.07, 18.89], [3.34, 9.89, 19.38], [1.11, 7.71, 19.87], [3.34, 12.41, 20.41], [1.11, 10.24, 20.92], [3.34, 8.06, 21.41], [1.11, 12.77, 21.96], [3.34, 10.59, 22.44], [1.11, 8.41, 22.94], [3.34, 13.11, 23.48], [1.11, 10.94, 24.0], [3.34, 8.73, 24.43], [1.11, 13.45, 25.05], [3.34, 11.31, 25.52], [1.11, 9.07, 25.93], [3.64, -0.82, 13.2]]}, "run_times": ["search for forms and paths on the learned potential PET-MAD, 16 runs (108 to 129 atoms): 2 to 1,157 s each on 8 vCPUs (AMD EPYC, Intel Xeon).", "search for forms and paths on the learned potential PET-MAD (109 atoms): 4,014 s on 16 vCPUs (AMD EPYC).", "r²SCAN relaxations of forms, paths and saddles in the DFT code, 60 runs (108 to 129 atoms): 67 to 3,481 s each on 8 vCPUs (AMD EPYC, Intel Xeon).", "r²SCAN single point, with a search for lower electronic states, in the DFT code, 23 runs (108 to 129 atoms): 36 to 75 s each on one H100.", "PBEsol stresses of the perfect crystal, for its lattice, in the DFT code (1 atoms): 5 s on 16 vCPUs (AMD EPYC).", "PBEsol single point, with a search for lower electronic states, in the DFT code, 9 runs (108 to 129 atoms): 20 to 46 s each on one H100.", "RPBE stresses of the perfect crystal, for its lattice, in the DFT code (1 atoms): 4 s on 16 vCPUs (AMD EPYC).", "RPBE single point, with a search for lower electronic states, in the DFT code, 9 runs (108 to 129 atoms): 18 to 28 s each on one H100.", "r²SCAN single point, with a search for lower electronic states, in the DFT code (128 atoms): 387 s on 16 vCPUs (AMD EPYC).", "PBEsol single point, with a search for lower electronic states, in the DFT code (128 atoms): 217 s on 16 vCPUs (AMD EPYC).", "RPBE single point, with a search for lower electronic states, in the DFT code (128 atoms): 160 s on 16 vCPUs (AMD EPYC)."]}